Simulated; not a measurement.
{"formula": "FrCu2ICl2", "space_group": "P2_1/m", "property": "Bader charges", "method": {"name": "r²SCAN+rVV10, with Bader's analysis of the density", "program": "our DFT code", "known_error": "In our tests on over 100 crystals, our DFT code's and VASP's mean charges of an element differed by 0.01 e in the median, and by about 0.3 e at most, in perchlorates, where our DFT code's match a calculation with all the electrons."}, "notes": ["A Bader charge is not an oxidation state: in a salt it's usually smaller, and in an alloy it also counts how the atoms share the space.", "Our own script averages the atoms' charges, and gives any maximum of the density on a bond between two like atoms of a non-metal or metalloid to those atoms.", "The values leave out spin–orbit coupling.", "The remaining notes are on the crystal's structure and ground state.", "Nearly all the compounds of Fr from which the hull is built are copies of like elements' compounds, so a missing competing phase is likelier than usual.", "r²SCAN+rVV10 puts Cu's and Ag's filled d levels too high, so such a compound's gap is typically 1 to 2 eV too narrow, and can close."], "values": {"mean_charges_e": {"Fr": 0.87, "Cu": 0.47, "I": -0.38, "Cl": -0.72}, "mean_basin_volumes_Å3": {"Fr": 41.1, "Cu": 13.6, "I": 40.7, "Cl": 30.1}}, "structure": {"cell": {"a": 7.531, "b": 5.743, "c": 8.33, "beta": 109.98}, "sites": [["Fr", "2e", 0.1593, 0.25, 0.3517], ["Cu", "4f", 0.3839, 0.5205, 0.8504], ["I", "2e", 0.6842, 0.25, 0.9013], ["Cl", "2e", 0.1325, 0.25, 0.7667], ["Cl", "2e", 0.6505, 0.25, 0.389]], "relaxed_in": "r²SCAN+rVV10", "starting_structure": "a guess, made by putting other elements into another crystal's structure, with its cell estimated from like compounds, by learned potentials and a fit to DFT's volumes"}, "ground_state": {"method": "r²SCAN+rVV10", "program": "our DFT code", "energy_above_hull_meV_per_atom": 0, "magnetic_order": "none"}, "run_times": {"this_property": ["Our DFT code, r²SCAN+rVV10 single point with Bader charges (12 atoms, 120 k-points): 35 s on 16 vCPUs (Intel Xeon)."]}}